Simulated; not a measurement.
{"property": "nucleation of a metal on a surface: a small cluster, flat against heaped", "metal": "In", "atoms": 4, "substrate": "Ag(111)", "series": ["In clusters on Ag(111), by the number of atoms", "Clusters of 4 atoms on Ag(111), by the metal", "Clusters of 4 In atoms, by the substrate"], "slab": "The slab was cut from the bulk crystal, and its lowest 32 atoms are held. Its cell has 64 atoms.", "method": "Plane-wave PAW DFT, with a dipole correction, a 3×3 k-mesh and 0.15 eV of Gaussian smearing, from which the energies are extrapolated to none. r²SCAN+rVV10 (cutoff 450 eV) chose the structures. RPBE (420 eV) and PBEsol (420 eV) relaxed those again wherever they give a value, with no wider search. Each of these has its own lattice constant. In the DFT code each final energy had a search for lower electronic states with collinear spins, which doesn't try every magnetic order. There is no spin–orbit, zero-point or thermal term, and no vibrations were calculated. The free atom is in each method's lowest state, which needn't be the real atom's.", "search": "The learned potentials PET-MAD-S v1.6.0 and PET-OMat-S v1.0.0 (with D3) relaxed 200 random, grown and altered starts, and any that split or came within 4.3 Å of its periodic image was dropped. r²SCAN+rVV10 at 450 eV on a 2×2 k-mesh shifted off Γ began to relax 13 of their low structures, and went on with 7, of which 4 had the full settings. A potential also chose some of the relaxations' steps, but every structure here ends on DFT's own forces (at most 0.06 eV/Å, or 0.08 in the other relaxed methods).", "definitions": "A cluster is heaped if an atom sits on top of others, or stands over 1.2 Å above one and clearly further from the slab, so an upright one counts. Any other is called flat, and can be tilted, puckered or even three-dimensional. Either may be a saddle. One under which a bond of the slab has parted counts apart, as reacted. Reactions, alloying and defects weren't searched for. But for their difference, the energies are of the lower of flat and heaped, and a positive binding is a gain.", "known_errors": "This method missed our own marks against measurements. In r²SCAN+rVV10, dimers' binding on metals had a median error of 47% (0.09 eV; always guessing the measured median gives 34%), too strong in 6 of 14, with the right sign in 10 of 11 changes over 0.1 eV. Lone atoms' binding, nearly all on metals, had a median error of 26% (0.53 eV; always guessing the measured median gives 15%), too strong in 21 of 26, with the right sign in 48 of 62 changes over 0.1 eV. Whether the flat cluster of six is the lower gave the observed wetting in 50 of 59 pairs, and wrongly said 'wets' in 9 and 'does not wet' in 0, while guessing that metals alone are wetted gets 50. No nitride, silica or passivated face was among these. A search of twice the effort from another seed, on 25 random pairs of this sort, ended over 0.1 eV lower for 8 of 129 structures and as much higher for 1 (by at most 1.2 eV, or 11% of that one's binding against free atoms). It found 6 forms that the first hadn't, and missed 3. With a denser mesh (and a metal one layer thicker) or a wider sheet, the binding per atom of 12 clusters of four against free atoms moved by at most 0.09 eV (2%). Heaped less flat moved by at most 0.11 eV (10% of its mean size), but for one case whose new search missed the lowest heap, by 2.0 eV.", "doubts": ["Some of these results are doubtful; see the notes after them."], "energies_eV": {"heaped less flat, for the whole cluster (positive if flat is lower)": {"r²SCAN+rVV10": 0.73, "RPBE": 0.45, "PBEsol": 0.68}, "binding per atom, against lone adatoms": {"r²SCAN+rVV10": 0.27, "RPBE": 0.18, "PBEsol": 0.23}, "binding of the last atom, against a lone adatom": {"r²SCAN+rVV10": 0.46, "RPBE": 0.31, "PBEsol": 0.4}, "binding per atom, against free atoms": {"r²SCAN+rVV10": 2.69, "RPBE": 1.89, "PBEsol": 2.75}, "binding against two clusters, of 2 and 2 atoms": {"r²SCAN+rVV10": 0.63, "RPBE": 0.47, "PBEsol": 0.53}}, "agreement_on_the_sign": {"heaped less flat, for the whole cluster (positive if flat is lower)": "all 3 methods agree", "binding per atom, against lone adatoms": "all 3 methods agree"}, "structures_in_r²SCAN+rVV10": {"surface_cell_ang": [[11.53, 0.0], [5.77, 9.99]], "flat": {"shape": "planar", "raised_atoms": 0, "distances_between_neighbours_ang": [3.03, 3.03, 3.07, 3.07, 3.5], "each_atom's_nearest_in_the_slab_ang": ["Ag 2.85, Ag 2.85, Ag 2.95", "Ag 2.80, Ag 2.93, Ag 3.12", "Ag 2.80, Ag 2.93, Ag 3.12", "Ag 2.83, Ag 2.90, Ag 2.90"], "heights_over_the_clean_slab's_highest_atom_but_H_ang": [2.32, 2.37, 2.37, 2.31], "largest_move_of_a_slab_atom_but_H_ang": 0.11, "bader_charge_e": 0.78, "atoms'_Hirshfeld_moments_muB": [0.0, 0.0, 0.0, 0.0], "moment_of_the_cell_muB": 0.0, "work_function_eV": 4.29, "binding_within_the_cluster_lifted_off_and_frozen_eV": 4.95, "binding_of_that_frozen_cluster_to_the_slab_eV": 5.8, "distance_to_its_periodic_image_ang": 7.6, "atoms_from_its_middle_ang": ["In 2.17 1.25 -0.03", "In -0.89 1.51 0.03", "In 0.87 -1.52 0.03", "In -2.15 -1.25 -0.03"], "nearest_slab_atoms_ang": ["Ag -0.69 2.98 -2.34", "Ag 2.24 -2.10 -2.34", "Ag -3.61 -2.09 -2.30", "Ag 2.19 2.94 -2.32", "Ag 3.64 0.42 -2.32", "Ag -2.19 0.45 -2.38", "Ag -0.70 -2.13 -2.37", "Ag 0.68 0.39 -2.43"]}, "heaped": {"shape": "three-dimensional", "raised_atoms": 1, "distances_between_neighbours_ang": [3.0, 3.0, 3.0, 3.4, 3.4, 3.4], "each_atom's_nearest_in_the_slab_ang": ["Ag 2.71, Ag 2.90, Ag 2.92", "Ag 2.71, Ag 2.90, Ag 2.92", "Ag 2.71, Ag 2.90, Ag 2.92", "Ag 4.83"], "heights_over_the_clean_slab's_highest_atom_but_H_ang": [2.26, 2.26, 2.26, 4.53], "largest_move_of_a_slab_atom_but_H_ang": 0.08, "bader_charge_e": 0.76, "atoms'_Hirshfeld_moments_muB": [0.0, 0.0, 0.0, 0.0], "moment_of_the_cell_muB": 0.0, "work_function_eV": 4.22, "binding_within_the_cluster_lifted_off_and_frozen_eV": 4.72, "binding_of_that_frozen_cluster_to_the_slab_eV": 5.29, "distance_to_its_periodic_image_ang": 8.1, "atoms_from_its_middle_ang": ["In -1.69 -1.01 -0.57", "In -0.03 1.96 -0.57", "In 1.72 -0.95 -0.57", "In 0.00 0.00 1.70"], "nearest_slab_atoms_ang": ["Ag 2.94 -1.70 -2.86", "Ag 0.00 3.40 -2.86", "Ag -2.94 -1.70 -2.86", "Ag 1.46 0.85 -2.82", "Ag 0.01 -1.70 -2.82", "Ag -1.47 0.84 -2.82"]}}, "lone_adatom": {"binding_against_the_free_atom_eV": {"r²SCAN+rVV10": 2.41, "RPBE": 1.71, "PBEsol": 2.51}, "in_r²SCAN+rVV10": {"each_atom's_nearest_in_the_slab_ang": ["Ag 2.86, Ag 2.86, Ag 2.87"], "heights_over_the_clean_slab's_highest_atom_but_H_ang": [2.29], "largest_move_of_a_slab_atom_but_H_ang": 0.04, "bader_charge_e": 0.4, "atoms'_Hirshfeld_moments_muB": [0.0], "moment_of_the_cell_muB": 0.0, "work_function_eV": 4.24}}, "free_atom's_unpaired_electrons": {"r²SCAN+rVV10": 1.0, "RPBE": 1.0, "PBEsol": 1.0}, "clean_slab_in_r²SCAN+rVV10": {"work_function_eV": 4.53}, "other_runs": "Those of the lone adatom, the clean slab and the other references are in this pair's record of two atoms, and each smaller cluster's in its own.", "notes_on_the_results": {"doubts": ["With 4 In a learned potential gave a lower structure that came too near its periodic image, such as an endless chain, so a larger cell may hold a lower and longer shape."]}, "run_times": ["search for a cluster's structures on the learned potential PET-MAD-S v1.6.0 (68 atoms): 270 s on 8 vCPUs (Intel Xeon).", "search for a cluster's structures on the learned potential PET-OMat-S v1.0.0 (68 atoms): 178 s on 8 vCPUs (Intel Xeon).", "r²SCAN+rVV10 points of a first look at a cluster (first steps chosen on PET-MAD-S v1.6.0, corrected to them), in the DFT code, 8 runs (68 atoms): 17 to 28 s each on one H100.", "r²SCAN+rVV10 points of a first look at a cluster (first steps chosen on PET-OMat-S v1.0.0, corrected to them), in the DFT code, 5 runs (68 atoms): 15 to 34 s each on one H100.", "r²SCAN+rVV10 points that relax a cluster (first steps chosen on PET-MAD-S v1.6.0, corrected to them), in the DFT code (68 atoms): 24 s on one H100.", "r²SCAN+rVV10 points that relax a cluster, with the search for lower states (first steps chosen on PET-MAD-S v1.6.0, corrected to them), in the DFT code, 3 runs (68 atoms): 36 to 49 s each on one H100.", "r²SCAN+rVV10 points that relax a cluster, with the search for lower states (first steps chosen on PET-OMat-S v1.0.0, corrected to them), in the DFT code (68 atoms): 34 s on one H100.", "RPBE points that relax a cluster, with the search for lower states (first steps chosen on PET-MAD-S v1.6.0, corrected to them), in the DFT code, 2 runs (68 atoms): 26 to 41 s each on one H100.", "PBEsol points that relax a cluster, with the search for lower states (first steps chosen on PET-MAD-S v1.6.0, corrected to them), in the DFT code, 2 runs (68 atoms): 26 to 27 s each on one H100.", "r²SCAN+rVV10 single points of a cluster lifted off its slab, with the search for lower states, in the DFT code, 2 runs (4 atoms): 19 to 26 s each on one H100."]}